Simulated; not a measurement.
{"formula": "Au3SbS3", "space_group": "R3c", "property": "lattice thermal conductivity", "of": {"temperature_K": 300}, "method": {"name": "the phonons' Boltzmann equation with three-phonon, four-phonon and isotope scattering, and wave-like tunnelling between branches, on forces from r²SCAN", "program": "The DFT code, phono3py 4.13 and FourPhonon 1.3, with our own scripts for the force constants", "known_error": "In our test of r²SCAN near 300 K on 44 crystals that are bonded in three dimensions, it lay typically 13% above single crystals' measured values and 50% above polycrystals', and one in ten was off by a factor of 2."}, "notes": ["The crystal is taken as perfectly ordered, and any mixing of its elements on one kind of site, as in a solid solution, would usually lower the conductivity, and greatly if their masses differ widely.", "The conductivity is a mean over directions, for the perfect lattice as it is at 0 K, whether or not that survives to this temperature.", "The force constants were fitted to the forces in 100 randomly displaced supercells, with Born charges found by perturbation theory with r²SCAN.", "The strongest bonds set the cubic forces' share, which says little of a loosely held atom.", "The carriers' medians are weighted by the heat that each mode carries, and that of the free path needn't be the product of the other two. These medians follow whichever modes still carry the heat, so more scattering can raise them.", "Branches are counted from the lowest at each wavevector.", "The phonons' mesh has 525 wavevectors, and a listed mode's share of the heat is that of all its equivalent wavevectors together. The modes nearest Γ also stand for the longer waves that the mesh misses, so their shares, and those of the lowest frequencies, depend on the mesh. The four-phonon rates are sampled at random, so the lifetime and share of a mode that is scattered mostly that way can be far off.", "Tunnelling between branches is in the conductivity, and is left out of the shares of the heat and of the medians.", "Wavevectors q are in the reciprocal axes of the conventional cell.", "The values leave out spin–orbit coupling.", "The remaining notes are on the crystal's structure and ground state.", "The gap in r²SCAN is typically 20 to 30% too narrow, by our tests."], "caution": "The crystal's structure or ground state is in some doubt; see the notes after the results.", "structure": {"cell": {"a": 10.952, "c": 9.267}, "sites": [["Au", "18b", 0.0628, 0.281, 0], ["Sb", "6a", 0, 0, 0.3147], ["S", "18b", 0.2102, 0.4445, 0.831]], "relaxed_in": "r²SCAN", "starting_structure": "a guess, made by putting other elements into another crystal's structure, and relaxing or resizing it with learned potentials"}, "values": {"conductivity_W_per_m_K": 1.0, "conductivity_by_axis_W_per_m_K": {"a": 0.91, "b": 0.91, "c": 1.3}, "isotopically_pure_conductivity_W_per_m_K": 1.0, "conductivity_in_100_nm_grains_W_per_m_K": 0.81, "conductivity_by_axis_within_one_100_nm_grain_W_per_m_K": {"a": 0.7, "b": 0.7, "c": 1.0}, "frequency_below_which_heat_is_carried_in_100_nm_grains_cm-1": {"50%": 29, "90%": 92}, "percent_of_heat_by_the_lowest_three_branches_in_100_nm_grains": 55, "lattice_thermal_diffusivity_mm2_per_s": 0.62, "isochoric_heat_capacity_MJ_per_m3_K": 1.67, "heat_carriers": {"median_free_path_nm": 18, "median_speed_km_per_s": 1.1, "median_lifetime_ps": 16, "percent_of_heat_capacity_that_carries_half_the_heat": 1.1}, "frequency_below_which_heat_is_carried_cm-1": {"50%": 22, "90%": 77}, "percent_of_heat_by_frequency_cm-1": {"0 to 10": 10, "10 to 20": 32, "20 to 30": 20, "30 to 40": 9, "40 to 50": 8, "50 to 60": 5, "60 to 70": 3, "70 to 80": 3, "80 to 90": 1, "90 to 100": 4, "over 100": 5}, "percent_of_heat_by_branch": {"1": 27, "2": 23, "3": 14, "4": 3, "5": 3, "6": 1, "7 to 42": 28}, "modes_that_carry_the_most_heat": [{"branch": 3, "at": "q = (1/5, 0, 0)", "equivalent_wavevectors": 6, "frequency_cm-1": 16, "speed_km_per_s": 2.2, "lifetime_ps": 32, "percent_of_heat": 4.6}, {"branch": 1, "at": "q = (1/5, 0, 0)", "equivalent_wavevectors": 6, "frequency_cm-1": 9, "speed_km_per_s": 1.2, "lifetime_ps": 88, "percent_of_heat": 3.8}, {"branch": 2, "at": "q = (1/5, 0, 0)", "equivalent_wavevectors": 6, "frequency_cm-1": 11, "speed_km_per_s": 1.5, "lifetime_ps": 50, "percent_of_heat": 3.4}, {"branch": 1, "at": "q = (0, 1/5, 1/7)", "equivalent_wavevectors": 6, "frequency_cm-1": 10, "speed_km_per_s": 1.2, "lifetime_ps": 82, "percent_of_heat": 3.0}, {"branch": 1, "at": "q = (1/5, 0, 1/7)", "equivalent_wavevectors": 6, "frequency_cm-1": 10, "speed_km_per_s": 1.1, "lifetime_ps": 75, "percent_of_heat": 2.4}, {"branch": 3, "at": "q = (0, 0, 1/7)", "equivalent_wavevectors": 2, "frequency_cm-1": 13, "speed_km_per_s": 2.5, "lifetime_ps": 48, "percent_of_heat": 2.3}, {"branch": 2, "at": "q = (0, 1/5, 1/7)", "equivalent_wavevectors": 6, "frequency_cm-1": 12, "speed_km_per_s": 1.3, "lifetime_ps": 52, "percent_of_heat": 2.1}, {"branch": 3, "at": "q = (0, 1/5, 1/7)", "equivalent_wavevectors": 6, "frequency_cm-1": 22, "speed_km_per_s": 2.3, "lifetime_ps": 16, "percent_of_heat": 2.1}], "heat_capacity_weighted_anharmonic_linewidth_percent_of_frequency": 1.4, "cubic_forces_at_classical_thermal_displacements_percent_of_harmonic": 20, "four_phonon_percent_of_heat_carrying_phonons_scattering": 28, "tunnelling_percent_of_conductivity": 8}, "ground_state": {"method": "r²SCAN", "program": "dft", "energy_above_hull_meV_per_atom": 3, "magnetic_order": "none"}, "notes_on_the_results": {"notes": ["The conductivity would be 47% higher without four-phonon scattering, and unchanged in the relaxation-time approximation.", "Our own correction for the longest sound waves, which phono3py's mesh samples poorly, gives 12% of the conductivity.", "The grains' walls are taken to scatter every phonon. The conductivity in grains includes 0.09 W/(m K) of tunnelling, which was calculated again with the walls' scattering added to the modes' widths. The values by axis within one grain include tunnelling.", "Tunnelling isn't calculated again for the mean values without four-phonon scattering and with one isotope of each element, but is held at 0.09 W/(m K).", "By the fitted force constants, the lowest optical mode at Γ is 34 cm⁻¹, moving the atoms mostly perpendicular to c, with 88% of its kinetic energy on Au; and the lowest mode of the waves that double the cell, at q = (1/2, 0, 1/2), is 25 cm⁻¹, with 77% of its kinetic energy on Au, 12% on S and 11% on Sb. Under 40 cm⁻¹ the fit can be off by tens of cm⁻¹, and can hide a weak instability. A mode can be low because its atoms are heavy, so these shares needn't show which atom is held most loosely.", "A separate calculation of its harmonic spectrum, by frozen waves, found no imaginary mode at its own wavevectors.", "The remaining notes are on the crystal's structure and ground state.", "Learned potentials relaxed some other structures of this formula and put them higher, and DFT didn't calculate them, so one may still be lower."]}, "run_times": {"this_property": ["Drawing of randomly displaced supercells: 2 s on 4 vCPUs (AMD EPYC).", "r²SCAN single point, 94 runs: from 8 s (56 atoms, 4 k-points) to 55 s (70 atoms, 12 k-points) on 16 vCPUs, summing to 26 min.", "r²SCAN single point, 10 runs (42 atoms, 6 k-points): 16 to 24 s each on 4 vCPUs (AMD EPYC), summing to 3.5 min.", "r²SCAN DFPT permittivity and Born charges with their ground state (14 atoms, 54 k-points, further k-points of its own for the field's response): 35 s on 16 vCPUs (AMD EPYC).", "phono3py and FourPhonon, phonon Boltzmann transport with three-phonon scattering and randomly sampled four-phonon processes, after a fit of force constants to given forces (14 atoms, 525 three-phonon q-points): 3.5 min on 16 vCPUs (AMD EPYC).", "Together these used 8.2 vCPU-hours."]}}